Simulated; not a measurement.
{"formula": "Ti2Nb4Ge5", "space_group": "Ibam", "property": "Bader charges", "method": {"name": "r²SCAN, with Bader's analysis of the density", "program": "our DFT code", "known_error": "In our tests on over 100 crystals, our DFT code's and VASP's mean charges of an element differed by 0.01 e in the median, and by about 0.3 e at most, in perchlorates, where our DFT code's match a calculation with all the electrons."}, "notes": ["Sites are numbered by element in the order of the structure's list, and are given only where an element's atoms differ by 0.05 e or more.", "A Bader charge is not an oxidation state: in a salt it's usually smaller, and in an alloy it also counts how the atoms share the space.", "Our own script averages the atoms' charges, and gives any maximum of the density on a bond between two like atoms of a non-metal or metalloid to those atoms.", "Electrons between the atoms, as in an electride, count as an atom's unless the density has a maximum there."], "structure": {"cell": {"a": 8.005, "b": 17.066, "c": 5.208}, "sites": [["Ti", "8g", 0, 0.3089, 0.25], ["Nb", "8j", 0.111, 0.1438, 0], ["Nb", "8j", 0.2451, 0.4343, 0], ["Ge", "4a", 0, 0, 0.25], ["Ge", "8j", 0.0934, 0.5675, 0], ["Ge", "8j", 0.2049, 0.7843, 0]], "relaxed_in": "r²SCAN", "starting_structure": "a guess, made by putting other elements into another crystal's structure, and relaxing or resizing it with learned potentials"}, "values": {"mean_charges_e": {"Ti": 1.11, "Nb": 0.85, "Ge": -1.12}, "charges_of_unlike_sites_e": {"Ge1": -0.97, "Ge2": -1.0, "Ge3": -1.32}, "mean_basin_volumes_Å3": {"Ti": 10.5, "Nb": 15.6, "Ge": 18.9}}, "ground_state": {"method": "r²SCAN", "program": "our DFT code", "energy_above_hull_meV_per_atom": 13, "magnetic_order": "none"}, "run_times": {"this_property": ["Our DFT code, r²SCAN single point with Bader charges (22 atoms, 240 k-points): 20 s on 16 vCPUs (AMD EPYC)."]}}